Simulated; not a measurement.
{"material": "Pnma BiF₃(100) on I4/mmm BaO₂(110)", "family": "junctions of semiconductors and insulators", "design": {"substrate": "BaO2", "film": "BiF3", "fit": 1}, "method": "One abrupt interface between two stoichiometric slabs in vacuum, at 0 K, with the film strained to the substrate. Indices are on the axes of each space group's standard setting. Each crystal was relaxed beforehand in r²SCAN+rVV10 in VASP. The learned potential PET-MAD ranked its faces and endings, and with D3 chose the arrangement, and but for magnetic metals and some other magnets set the film's thinning and inner displacements and each slab's far face, which DFT holds as they are. r²SCAN+rVV10 in our DFT code (PAW, 480 eV, dipole correction) relaxed up to 6 Å on each side of the interface, and the same atoms of each slab alone, for up to three pairs of endings. The values are those of the pair with the highest work of separation less the cost of its two cuts, which is the potential's less what the bare slabs gain in DFT. Band edges are those of the unstrained bulk crystals in HSE06, plus any spin–orbit shift, lined up by the atoms' potentials in each slab's middle, and followed to the interface along any field there. The spin–orbit shifts of BiF₃ are HSE06's own, on that build. They're how far the whole zone's edges move, against the mean potential, when the coupling is turned on. The spin–orbit shifts of BaO₂ are from r²SCAN in VASP.", "check_against_measurements": {"summary": "The valence offsets were compared with published measurements on 103 pairs, whatever face was measured, and the conduction offsets on 40, many of them derived from measured gaps. They were 0.91 and 0.93 eV off (root mean square). Half of the valence offsets were within 0.38 eV, but 19 missed by over 1 eV, and the worst by 3.9 eV. Sorted afterwards, those with a face that is said to be made neutral by a partly filled plane, or with a warning of a field, did no better than predicting no change, and those with a gap of over 6 eV were about 1.2 eV off. The work and the dipole are unchecked. About a fifth of the library was added after this comparison: most of its magnets, ordered alloys and semimetals, every crystal of over 24 atoms, and those with Pr, Nd or a noble gas.", "properties": {"valence offset": {"bar": "missed, with a mean error in a change of 0.92 eV, against a bar of 0.35 and 1.76 for predicting no change", "least_change_taken_as_resolved": "0.95 eV"}, "conduction offset": {"bar": "missed, with a mean error in a change of 0.70 eV, against a bar of 0.35 and 1.42 for predicting no change", "least_change_taken_as_resolved": "0.95 eV"}}}, "known_limit": "Our DFT code often warns that a k-mesh, which is shifted off Γ, lacks the crystal's symmetry. For 107 bulk crystals with that warning, the HSE06 gaps were within 0.1 eV of VASP's. Its effect on the slabs is untested.", "warnings": ["Nothing tests how far the two crystals would react in time, or whether this interface could be grown. Other faces, endings or oxygen contents can give very different values."], "caution": "Some of these results are doubtful; see the notes after them.", "substrate": {"formula": "BaO2", "space_group": "I4/mmm", "lattice_lengths_A": [3.79, 3.79, 6.813], "face": "(110)", "cells_in_the_ending": 1, "outer_planes_before_relaxing": "BaO₂, BaO₂ at 2.7 Å", "on_the_relaxed_bare_face": "each element's outermost atom lies at a depth of 0.0 Å for O and 0.0 Å for Ba", "hse06_gap_eV": 3.86, "r2scan_rvv10_gap_without_spin_orbit_coupling_eV": 2.68, "spin_orbit_coupling_included": true, "bare_ionisation_energy_eV": 4.48, "bare_electron_affinity_eV": 0.63}, "film": {"formula": "BiF3", "space_group": "Pnma", "lattice_lengths_A": [6.781, 7.146, 4.369], "face": "(100)", "cells_in_the_ending": 1, "outer_planes_before_relaxing": "F, BiF₂ at 1.1 Å, BiF₂ at 2.5 Å (the cut goes through a plane of F₂, and leaves it partly filled, with F)", "on_the_relaxed_bare_face": "each element's outermost atom lies at a depth of 0.0 Å for F and 1.1 Å for Bi", "note": "The lattice lengths are the unstrained crystal's, and the bare levels the strained film's.", "hse06_gap_eV": 5.42, "r2scan_rvv10_gap_without_spin_orbit_coupling_eV": 5.67, "spin_orbit_coupling_included": true, "bare_ionisation_energy_eV": 9.3, "bare_electron_affinity_eV": 3.88}, "fit": "3 cells of BiF₃(100) on 5 of BaO₂(110), with [001] along [1-11], in 91.3 Å² and 249 atoms; the film is strained by +0.6% and −3.1% in the plane and +1.8% along its normal", "values": {"valence_offset_eV": -2.66, "conduction_offset_eV": -1.1, "work_of_separation_J_per_m2": 0.72, "shortest_distance_across_A": 2.25, "interface_dipole_eV": 2.16, "alignment": "staggered (type II), with the lower conduction edge in BiF₃ and the higher valence edge in BaO₂"}, "standard_errors": {}, "definitions": {"valence_offset_eV": "The film's valence edge less the substrate's.", "conduction_offset_eV": "The film's conduction edge less the substrate's.", "work_of_separation_J_per_m2": "The energy to part the interface into two relaxed slabs, with the film still strained.", "shortest_distance_across_A": "The shortest distance between an atom of the substrate and one of the film.", "interface_dipole_eV": "How far joining raises the film's levels against the substrate's, from where a common vacuum level puts them."}, "search": ["the learned potential PET-MAD, with D3's dispersion, relaxed 32 placings of 2 pairs of endings, and has a work of separation of 0.77 J/m² for this one", "BaO₂ ends, before relaxing and in one cell of its face, in BaO₂, BaO₂ at 2.7 Å", "BiF₃ ends, before relaxing and in one cell of its face, in F, BiF₂ at 1.1 Å, BiF₂ at 2.5 Å (the cut goes through a plane of F₂, and leaves it partly filled, with F)"], "other_endings": ["in the same DFT with BiF₃ ending in BiF₂, F₂ at 1.1 Å, BiF₂ at 2.1 Å, which ranks 0.08 J/m² behind: valence offset −2.29 eV, conduction offset −0.73 eV, dipole +1.57 eV and work of separation 0.68 J/m², with a bare ionisation energy of 8.35 eV for BiF₃ and Bi–O nearest across (its joined cell's furthest atom, of O, moved 1.29 Å; less sure, for a rearranged joined cell and the start of a reaction or of mixing)"], "bonding": "shortest distance across 2.25 Å (Bi–O, the film's atom first); contacts within 1.17 times their covalent radii and 0.7 Å of both atoms' shortest: Bi–O 2.2 per nm² at 2.25 Å, F–Ba 6.6 per nm² at 2.57–3.11 Å", "structure": {"cell_A": [[4.334, 0.0, 0.0], [-0.765, 21.064, 0.0], [0.0, 0.0, 53.76]], "symbols": "Ba O O Ba O O Ba O O Ba O O Ba O O Ba O O Ba O O Ba O O Ba O O Ba O O Ba O O Ba O O Ba O O Ba O O Ba O O Ba O O Ba O O Ba O O Ba O O Ba O O Ba O O Ba O O Ba O O Ba O O Ba O O Ba O O Ba O O Ba O O Ba O O Ba O O Ba O O Ba O O Ba O O Ba O O Ba O O F Bi F F F F Bi F F Bi F F F F Bi F F Bi F F F F Bi F F Bi F F F F Bi F F Bi F F F F Bi F F Bi F F F F Bi F F Bi F F F F Bi F F Bi F F F F Bi F F Bi F F F F Bi F F Bi F F F F Bi F F Bi F F F F Bi F F Bi F F F F Bi F F Bi F F F F Bi F F Bi F F F F Bi F F Bi F F F F Bi F F Bi F F F F Bi F F Bi F F F F Bi F F Bi F F F F Bi F", "substrate_atoms": 105, "positions_from_the_learned_potential_A": [[3.32, 4.21, 7.31], [2.24, 1.65, 7.32], [1.08, 2.56, 7.32], [1.66, 2.1, 9.96], [3.9, 3.75, 9.92], [3.75, 0.46, 9.93], [0.0, 0.0, 12.64], [2.24, 1.65, 12.64], [1.07, 2.57, 12.64], [1.66, 2.11, 15.32], [3.9, 3.75, 15.32], [3.75, 0.46, 15.32], [0.0, 0.0, 18.0], [2.24, 1.65, 18.0], [1.07, 2.57, 18.0], [1.67, 2.12, 20.71], [3.9, 3.73, 20.8], [3.75, 0.48, 20.76], [-0.71, 20.88, 23.47], [2.45, 1.69, 24.07], [1.37, 2.41, 23.35], [2.3, 8.42, 7.31], [1.22, 5.86, 7.32], [0.06, 6.77, 7.32], [0.64, 6.32, 9.96], [2.88, 7.97, 9.92], [2.73, 4.67, 9.93], [3.31, 4.21, 12.64], [1.22, 5.86, 12.64], [0.05, 6.78, 12.64], [0.64, 6.32, 15.32], [2.88, 7.96, 15.32], [2.73, 4.67, 15.32], [3.31, 4.21, 18.0], [1.22, 5.86, 18.0], [0.05, 6.78, 18.0], [0.62, 6.29, 20.71], [2.87, 7.98, 20.63], [2.75, 4.66, 20.73], [3.33, 4.34, 23.64], [1.18, 5.89, 23.3], [0.03, 6.82, 23.32], [1.28, 12.63, 7.31], [0.2, 10.07, 7.32], [3.37, 10.99, 7.32], [3.95, 10.53, 9.96], [1.86, 12.18, 9.92], [1.71, 8.88, 9.93], [2.29, 8.43, 12.64], [0.2, 10.07, 12.64], [3.37, 10.99, 12.64], [-0.38, 10.53, 15.32], [1.86, 12.18, 15.32], [1.71, 8.89, 15.32], [2.29, 8.43, 18.0], [0.2, 10.07, 18.0], [3.37, 10.99, 18.0], [3.95, 10.57, 20.7], [1.83, 12.2, 20.71], [1.69, 8.88, 20.63], [2.24, 8.46, 23.24], [0.13, 10.08, 23.37], [3.35, 11.03, 23.24], [0.26, 16.85, 7.31], [3.52, 14.29, 7.32], [2.35, 15.2, 7.32], [2.93, 14.74, 9.96], [0.84, 16.39, 9.92], [0.69, 13.1, 9.93], [1.27, 12.64, 12.64], [3.52, 14.28, 12.64], [2.35, 15.21, 12.64], [2.93, 14.74, 15.32], [0.84, 16.39, 15.32], [0.69, 13.1, 15.32], [1.27, 12.64, 18.0], [3.52, 14.28, 18.0], [2.35, 15.21, 18.0], [2.94, 14.74, 20.69], [0.86, 16.37, 20.72], [0.7, 13.14, 20.77], [1.23, 12.59, 23.6], [3.45, 14.4, 23.3], [2.43, 15.14, 24.08], [-0.76, 21.06, 7.31], [2.5, 18.5, 7.32], [1.33, 19.41, 7.32], [1.91, 18.95, 9.96], [-0.18, 20.61, 9.92], [-0.33, 17.31, 9.93], [0.26, 16.85, 12.64], [2.5, 18.5, 12.64], [1.33, 19.42, 12.64], [1.91, 18.96, 15.32], [-0.18, 20.6, 15.32], [-0.33, 17.31, 15.32], [0.26, 16.85, 18.0], [2.5, 18.5, 18.0], [1.33, 19.42, 18.0], [1.91, 18.95, 20.64], [-0.18, 20.64, 20.69], [-0.31, 17.27, 20.72], [0.23, 16.98, 23.52], [2.47, 18.46, 23.14], [1.35, 19.41, 23.15], [1.67, 4.8, 46.45], [3.48, 4.82, 45.3], [4.19, 2.61, 45.16], [0.06, 0.0, 45.29], [2.05, 3.6, 43.99], [2.02, 6.09, 44.01], [1.16, 1.33, 43.88], [4.05, 4.88, 42.96], [3.6, 1.28, 42.8], [1.85, 4.9, 41.98], [1.23, 2.63, 41.8], [1.34, 0.08, 41.79], [3.39, 3.59, 40.57], [3.3, 6.14, 40.56], [4.19, 1.37, 40.33], [1.29, 4.84, 39.53], [2.01, 1.36, 39.35], [3.45, 4.83, 38.56], [-0.09, 2.61, 38.31], [4.33, 0.07, 38.32], [2.04, 3.58, 37.11], [1.95, 6.12, 37.12], [1.41, 1.32, 36.88], [4.05, 4.88, 36.09], [3.59, 1.33, 35.9], [1.89, 4.88, 35.11], [1.26, 2.63, 34.87], [1.35, 0.08, 34.87], [3.39, 3.59, 33.67], [3.3, 6.14, 33.66], [4.19, 1.37, 33.43], [1.29, 4.84, 32.63], [2.01, 1.36, 32.45], [3.45, 4.83, 31.66], [4.21, 2.65, 31.4], [4.32, 0.03, 31.39], [2.01, 3.61, 30.16], [1.95, 6.13, 30.21], [1.22, 1.38, 29.88], [4.03, 4.87, 29.07], [3.4, 1.37, 29.0], [2.01, 4.92, 28.15], [1.08, 2.73, 27.96], [1.15, 0.01, 27.95], [2.74, 3.77, 26.2], [3.33, 6.23, 26.72], [2.41, 1.43, 26.33], [0.29, 1.3, 25.66], [1.16, 18.84, 46.45], [2.97, 18.87, 45.3], [3.68, 16.66, 45.16], [-0.45, 14.04, 45.29], [1.54, 17.64, 43.99], [1.51, 20.13, 44.01], [0.65, 15.38, 43.88], [3.54, 18.92, 42.96], [3.09, 15.33, 42.8], [1.34, 18.94, 41.98], [0.72, 16.67, 41.8], [0.83, 14.12, 41.79], [2.88, 17.63, 40.57], [2.79, 20.18, 40.56], [3.68, 15.41, 40.33], [0.78, 18.88, 39.53], [1.5, 15.41, 39.35], [2.94, 18.88, 38.56], [-0.6, 16.66, 38.31], [3.82, 14.11, 38.32], [1.53, 17.62, 37.11], [1.44, 20.17, 37.12], [0.9, 15.37, 36.88], [3.54, 18.92, 36.09], [3.08, 15.38, 35.9], [1.38, 18.92, 35.11], [0.75, 16.67, 34.87], [0.84, 14.12, 34.87], [2.88, 17.63, 33.67], [2.79, 20.18, 33.66], [3.68, 15.41, 33.43], [0.78, 18.88, 32.63], [1.5, 15.41, 32.45], [2.94, 18.88, 31.66], [-0.6, 16.69, 31.39], [-0.5, 14.09, 31.4], [1.52, 17.68, 30.09], [1.45, 20.14, 30.06], [0.87, 15.32, 29.92], [3.6, 18.78, 28.89], [3.14, 15.35, 29.02], [1.38, 18.91, 28.16], [0.97, 16.69, 27.84], [0.91, 14.06, 27.97], [2.79, 17.41, 25.9], [1.92, 20.33, 25.9], [2.59, 15.29, 26.36], [0.47, 15.33, 25.6], [1.42, 11.82, 46.45], [3.22, 11.84, 45.3], [3.93, 9.63, 45.16], [-0.2, 7.02, 45.29], [1.8, 10.62, 43.99], [1.76, 13.11, 44.01], [0.9, 8.35, 43.88], [3.79, 11.9, 42.96], [3.34, 8.3, 42.8], [1.6, 11.92, 41.98], [0.97, 9.65, 41.8], [1.09, 7.1, 41.79], [3.14, 10.61, 40.57], [3.05, 13.16, 40.56], [3.94, 8.39, 40.33], [1.04, 11.86, 39.53], [1.75, 8.39, 39.35], [3.19, 11.86, 38.56], [-0.34, 9.64, 38.31], [4.08, 7.09, 38.32], [1.79, 10.6, 37.11], [1.69, 13.14, 37.12], [1.16, 8.34, 36.88], [3.79, 11.9, 36.09], [3.34, 8.35, 35.9], [1.64, 11.9, 35.11], [1.0, 9.65, 34.87], [1.1, 7.1, 34.87], [3.14, 10.61, 33.67], [3.05, 13.16, 33.66], [3.94, 8.39, 33.43], [1.04, 11.86, 32.63], [1.75, 8.39, 32.45], [3.19, 11.86, 31.66], [-0.34, 9.62, 31.37], [4.07, 7.11, 31.38], [1.82, 10.6, 30.21], [1.7, 13.11, 30.2], [1.24, 8.34, 30.09], [3.81, 11.98, 29.12], [3.41, 8.35, 28.96], [1.82, 11.86, 28.15], [1.11, 9.63, 28.04], [1.11, 7.12, 28.03], [3.33, 10.6, 26.89], [2.33, 12.92, 26.08], [3.99, 8.41, 26.76], [1.74, 8.44, 25.78]], "relaxed_positions_A": [[3.32, 4.21, 7.31], [2.24, 1.65, 7.32], [1.08, 2.56, 7.32], [1.66, 2.1, 9.96], [3.9, 3.75, 9.92], [3.75, 0.46, 9.93], [0.0, 0.0, 12.64], [2.24, 1.65, 12.64], [1.07, 2.57, 12.64], [1.66, 2.11, 15.32], [3.9, 3.75, 15.32], [3.75, 0.46, 15.32], [0.0, 0.0, 18.0], [2.24, 1.65, 18.0], [1.07, 2.57, 18.0], [1.67, 2.12, 20.69], [3.91, 3.73, 20.83], [3.75, 0.48, 20.78], [-0.69, 20.88, 23.41], [2.45, 1.67, 24.02], [1.36, 2.4, 23.34], [2.3, 8.42, 7.31], [1.22, 5.86, 7.32], [0.06, 6.77, 7.32], [0.64, 6.32, 9.96], [2.88, 7.97, 9.92], [2.73, 4.67, 9.93], [3.31, 4.21, 12.64], [1.22, 5.86, 12.64], [0.05, 6.78, 12.64], [0.64, 6.32, 15.32], [2.88, 7.96, 15.32], [2.73, 4.67, 15.32], [3.31, 4.21, 18.0], [1.22, 5.86, 18.0], [0.05, 6.78, 18.0], [0.62, 6.29, 20.7], [2.86, 7.98, 20.63], [2.76, 4.65, 20.73], [3.34, 4.35, 23.58], [1.18, 5.88, 23.32], [0.04, 6.82, 23.36], [1.28, 12.63, 7.31], [0.2, 10.07, 7.32], [3.37, 10.99, 7.32], [3.95, 10.53, 9.96], [1.86, 12.18, 9.92], [1.71, 8.88, 9.93], [2.29, 8.43, 12.64], [0.2, 10.07, 12.64], [3.37, 10.99, 12.64], [-0.38, 10.53, 15.32], [1.86, 12.18, 15.32], [1.71, 8.89, 15.32], [2.29, 8.43, 18.0], [0.2, 10.07, 18.0], [3.37, 10.99, 18.0], [3.95, 10.56, 20.7], [1.83, 12.19, 20.74], [1.69, 8.88, 20.62], [2.24, 8.45, 23.22], [0.11, 10.06, 23.49], [3.35, 11.02, 23.23], [0.26, 16.85, 7.31], [3.52, 14.29, 7.32], [2.35, 15.2, 7.32], [2.93, 14.74, 9.96], [0.84, 16.39, 9.92], [0.69, 13.1, 9.93], [1.27, 12.64, 12.64], [3.52, 14.28, 12.64], [2.35, 15.21, 12.64], [2.93, 14.74, 15.32], [0.84, 16.39, 15.32], [0.69, 13.1, 15.32], [1.27, 12.64, 18.0], [3.52, 14.28, 18.0], [2.35, 15.21, 18.0], [2.94, 14.73, 20.67], [0.87, 16.36, 20.76], [0.69, 13.13, 20.79], [1.23, 12.56, 23.56], [3.43, 14.41, 23.3], [2.43, 15.18, 24.06], [-0.76, 21.06, 7.31], [2.5, 18.5, 7.32], [1.33, 19.41, 7.32], [1.91, 18.95, 9.96], [-0.18, 20.61, 9.92], [-0.33, 17.31, 9.93], [0.26, 16.85, 12.64], [2.5, 18.5, 12.64], [1.33, 19.42, 12.64], [1.91, 18.96, 15.32], [-0.18, 20.6, 15.32], [-0.33, 17.31, 15.32], [0.26, 16.85, 18.0], [2.5, 18.5, 18.0], [1.33, 19.42, 18.0], [1.92, 18.95, 20.63], [-0.19, 20.64, 20.67], [-0.3, 17.26, 20.69], [0.25, 16.98, 23.43], [2.49, 18.45, 23.14], [1.39, 19.41, 23.18], [1.66, 4.81, 46.35], [3.46, 4.83, 45.21], [4.17, 2.62, 45.07], [0.04, 0.01, 45.19], [2.04, 3.61, 43.9], [2.0, 6.1, 43.92], [1.14, 1.34, 43.79], [4.03, 4.89, 42.87], [3.58, 1.29, 42.71], [1.84, 4.9, 41.89], [1.21, 2.64, 41.7], [1.33, 0.08, 41.7], [3.38, 3.6, 40.48], [3.29, 6.15, 40.47], [4.18, 1.38, 40.23], [1.28, 4.85, 39.44], [1.99, 1.37, 39.26], [3.43, 4.84, 38.46], [-0.1, 2.62, 38.22], [4.32, 0.08, 38.23], [2.03, 3.59, 37.02], [1.93, 6.13, 37.03], [1.39, 1.33, 36.79], [4.03, 4.89, 35.99], [3.58, 1.34, 35.81], [1.88, 4.89, 35.01], [1.24, 2.64, 34.78], [1.34, 0.09, 34.78], [3.38, 3.6, 33.58], [3.29, 6.15, 33.57], [4.18, 1.38, 33.33], [1.28, 4.85, 32.54], [1.99, 1.37, 32.36], [3.43, 4.84, 31.56], [4.2, 2.66, 31.34], [4.31, 0.05, 31.33], [2.02, 3.62, 30.09], [1.98, 6.16, 30.13], [1.21, 1.38, 29.78], [4.02, 4.88, 29.03], [3.4, 1.4, 28.95], [2.03, 4.93, 28.07], [1.09, 2.73, 27.91], [1.14, 0.01, 27.92], [2.81, 3.77, 26.19], [3.29, 6.26, 26.68], [2.42, 1.43, 26.26], [0.29, 1.26, 25.64], [1.15, 18.85, 46.35], [2.95, 18.87, 45.21], [3.66, 16.66, 45.07], [-0.47, 14.05, 45.19], [1.53, 17.65, 43.9], [1.49, 20.14, 43.92], [0.63, 15.38, 43.79], [3.52, 18.93, 42.87], [3.07, 15.34, 42.71], [1.33, 18.95, 41.89], [0.7, 16.68, 41.7], [0.82, 14.13, 41.7], [2.87, 17.64, 40.48], [2.78, 20.19, 40.47], [3.67, 15.42, 40.23], [0.77, 18.89, 39.44], [1.48, 15.42, 39.26], [2.92, 18.89, 38.46], [-0.61, 16.67, 38.22], [3.81, 14.12, 38.23], [1.52, 17.63, 37.02], [1.42, 20.17, 37.03], [0.88, 15.37, 36.79], [3.52, 18.93, 35.99], [3.07, 15.38, 35.81], [1.37, 18.93, 35.01], [0.73, 16.68, 34.78], [0.83, 14.13, 34.78], [2.87, 17.64, 33.58], [2.78, 20.19, 33.57], [3.67, 15.42, 33.33], [0.77, 18.89, 32.54], [1.48, 15.42, 32.36], [2.92, 18.89, 31.56], [-0.6, 16.7, 31.34], [-0.51, 14.09, 31.35], [1.53, 17.67, 30.05], [1.47, 20.13, 30.0], [0.84, 15.35, 29.82], [3.59, 18.8, 28.86], [3.08, 15.36, 28.99], [1.41, 18.91, 28.07], [0.86, 16.68, 27.87], [0.85, 14.06, 27.9], [2.66, 17.47, 26.04], [2.02, 20.3, 26.01], [2.58, 15.32, 26.3], [0.45, 15.44, 25.59], [1.4, 11.83, 46.35], [3.21, 11.85, 45.21], [3.92, 9.64, 45.07], [-0.21, 7.03, 45.19], [1.78, 10.63, 43.9], [1.75, 13.12, 43.92], [0.89, 8.36, 43.79], [3.78, 11.91, 42.87], [3.33, 8.31, 42.71], [1.58, 11.93, 41.89], [0.96, 9.66, 41.7], [1.07, 7.11, 41.7], [3.12, 10.62, 40.48], [3.03, 13.17, 40.47], [3.92, 8.4, 40.23], [1.02, 11.87, 39.44], [1.74, 8.39, 39.26], [3.18, 11.86, 38.46], [-0.36, 9.64, 38.22], [4.06, 7.1, 38.23], [1.77, 10.61, 37.02], [1.67, 13.15, 37.03], [1.14, 8.35, 36.79], [3.78, 11.91, 35.99], [3.32, 8.36, 35.81], [1.62, 11.91, 35.01], [0.99, 9.66, 34.78], [1.08, 7.11, 34.78], [3.12, 10.62, 33.58], [3.03, 13.17, 33.57], [3.92, 8.4, 33.33], [1.02, 11.87, 32.54], [1.74, 8.39, 32.36], [3.18, 11.86, 31.56], [-0.35, 9.62, 31.31], [4.07, 7.11, 31.32], [1.83, 10.59, 30.13], [1.7, 13.11, 30.13], [1.19, 8.36, 29.96], [3.8, 11.98, 29.06], [3.36, 8.37, 28.86], [1.8, 11.88, 28.09], [1.05, 9.65, 27.98], [1.07, 7.12, 27.95], [3.29, 10.6, 26.83], [2.32, 12.93, 26.05], [3.98, 8.44, 26.61], [1.79, 8.45, 25.75]], "largest_force_eV_per_A": 0.058}, "notes_on_the_results": {"warnings": ["BiF₃'s bare levels, and so the dipole, are those of its partly filled plane, and may be far from a real surface's. So may the line-up, where the crystals hardly bond.", "The joined cell has rearranged, moving an atom of Bi in BiF₃ by 1.8 Å, and another search could end elsewhere.", "The comparison with measurements had no search of the whole zone, and took every spin–orbit shift from r²SCAN, so it doesn't test how the edges of BiF₃ are found here."]}, "run_times": ["structure search with the learned potential PET-MAD and D3 (249 atoms): 1,126 s on 16 vCPUs (AMD EPYC).", "r²SCAN+rVV10 potentials and edges of a bulk crystal in our DFT code, 2 runs (3 to 16 atoms): 4 to 6 s each on 16 vCPUs (AMD EPYC, Intel Xeon).", "HSE06 band edges of a bulk crystal in our DFT code, 2 runs (3 to 16 atoms): 8 to 12 s each on 16 vCPUs (AMD EPYC, Intel Xeon).", "r²SCAN+rVV10 relaxation of a slab in our DFT code, 7 runs (105 to 249 atoms): 177 to 4,050 s each on 16 vCPUs (Intel Xeon).", "r²SCAN+rVV10 single point of a slab in our DFT code, 2 runs (249 atoms): 349 to 757 s each on 60 vCPUs (Intel Xeon).", "r²SCAN+rVV10 single point of a slab in our DFT code, 3 runs (105 to 144 atoms): 148 to 163 s each on 16 vCPUs (Intel Xeon).", "HSE06 band edges of BaO₂, at listed points and over the zone, in our DFT code (3 atoms): 9 s on 16 vCPUs (AMD EPYC).", "HSE06 band edges of BiF₃, at listed points and over the zone, in our DFT code (16 atoms): 13 s on 16 vCPUs (AMD EPYC).", "HSE06 band edges of BiF₃ over the zone, without and with spin–orbit coupling, each started from r²SCAN, in our DFT code (16 atoms): 72 s on 16 vCPUs (Intel Xeon)."]}